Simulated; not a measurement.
{"title": "Ordered monolayers of R–SH (R = octadecyl) on bare tetragonal W₂N(001), of the β-Mo₂N type", "method": "Plane-wave PAW DFT in VASP 6.6.1, at 0 K with no vibrations. rev-vdW-DF2 relaxed the structures, and r²SCAN+rVV10, optB88-vdW and BEEF-vdW are single points on those. The three vdW-DFs use VASP's recommended PAW datasets at 500 eV, and r²SCAN+rVV10 harder ones at 600 eV. The single points have real-space projectors, a dipole correction and on a metal a finer mesh of k-points than the relaxations. Smearing is Gaussian, of 0.15 eV on a metal and otherwise 0.03, and energies are extrapolated to none. At each density, rigid molecules with extended chains were packed from random starts, the learned potential PET-MAD-S with D3 relaxed and varied the best of those, and DFT relaxed the lowest few. The free molecule is the lowest of up to four conformers, with its chain extended.", "known_errors": "This kind of calculation missed our marks against measured monolayers, each of which was compared at its measured density, or else at the one with the lowest energy per molecule. For 33 layers the change of work function was off by 0.5 to 0.6 eV (69 to 87%, by the functional), mostly too negative, which is about as poor as guessing one value. Only 8 of those were measured from a clean face, and there rev-vdW-DF2 was off by 0.4 eV (56%). The tilts of 22 were off by 23° (109%), mostly too large. The thicknesses of 13 were off by 18%, and the densities of 18 by 19%, both mostly too small. The energies are unchecked. A second, harder search of 55 random layers found a packing over 0.1 eV lower for 3 of them, by up to 0.3 eV (16%). It moved their changes of work function, which depend strongly on the packing, by about 0.14 eV (12%) on average, and by up to 1.6 eV. Finer k-points moved 16 layers' energies by at most 0.02 eV (0.3% on average). The layer is a perfect crystal with at most three molecules in its cell, on a flat face. So small a cell can space the heads unevenly, which overstates a layer's crowding. A real layer has disordered chains, domains and pinholes, and may rebuild the face, as thiolates do on Cu, Ag and Au by binding adatoms. The search started from the stated form of the head, with acidic protons free to move, so another form may be lower. No barrier to forming the layer, or to its falling apart, was calculated. The energies leave out the entropy that a gas loses on binding, and any solvent, so they don't by themselves say which density forms. ", "face": {"name": "bare tetragonal W₂N(001), of the β-Mo₂N type", "made": "The slab was cut from the bulk crystal, with 4 atomic layers. The lowest 2 are held at the bulk's places. The best arrangements from annealing with the learned potential PET-MAD-S were at most 0.01 eV lower in DFT. It keeps the lattice constants of r²SCAN+rVV10, and was relaxed again in each layer's own cell.", "caveat": "This ordered crystal is a model of the cubic phase, whose N atoms are disordered.", "known_error": "The values are for the face as it was prepared, unless a doubt says otherwise. "}, "molecule": {"formula": "C₁₈H₃₈S", "smiles": "SCCCCCCCCCCCCCCCCCC", "R": "octadecyl"}, "equation": "R–SH → RS* + ½ H₂", "notation": "* marks what is on the face, and a negative energy is downhill from the clean face and the gas. A tilt is from the face's normal, and the thickness runs from the clean face's highest atom to each molecule's highest, both other than H, and is averaged over the cell's molecules. The change of work function is that of the vacuum level over the face, against that under the slab.", "layers": [{"molecules_per_nm²": 5.46, "area_per_molecule_Å²": 18.3, "molecules_in_the_cell": 1, "k_points": "10×10", "energy_per_area_in_rev-vdW-DF2_eV_per_nm²": -19.9, "work_function_of_the_clean_slab_eV": {"rev-vdW-DF2": 4.23, "r²SCAN+rVV10": 3.92, "optB88-vdW": 4.23, "BEEF-vdW": 4.18}, "tilt_of_each_tail_degrees": [22], "thickness_Å": 23.0, "gauche_bonds_within_the_cell's_tails": 0, "each_molecule's_bonds_to_the_face_Å": ["S–W 2.53, S–W 2.54"], "packings_relaxed_with_the_potential": 50, "DFT's_other_packings_above_it_eV_per_molecule": [0.12, 0.13]}, {"molecules_per_nm²": 3.64, "area_per_molecule_Å²": 27.5, "molecules_in_the_cell": 2, "k_points": "5×7", "energy_per_area_in_rev-vdW-DF2_eV_per_nm²": -13.7, "work_function_of_the_clean_slab_eV": {"rev-vdW-DF2": 4.23, "r²SCAN+rVV10": 3.92, "optB88-vdW": 4.24, "BEEF-vdW": 4.18}, "tilt_of_each_tail_degrees": [52, 52], "thickness_Å": 16.3, "gauche_bonds_within_the_cell's_tails": 0, "each_molecule's_bonds_to_the_face_Å": ["S–W 2.49, S–W 2.59", "S–W 2.53, S–W 2.55"], "packings_relaxed_with_the_potential": 80, "DFT's_other_packings_above_it_eV_per_molecule": [0.0, 0.08]}], "between_the_densities": {"molecules_per_nm²_with_the_lowest_energy_per_molecule": {"rev-vdW-DF2": 3.64, "r²SCAN+rVV10": 3.64, "optB88-vdW": 3.64, "BEEF-vdW": 3.64}, "one_density_is_within_0.05_eV_of_the_lowest_in_every_method": true, "energy_of_each_added_molecule_eV": {"from 3.64 to 5.46 per nm²": {"rev-vdW-DF2": -3.4, "r²SCAN+rVV10": -3.6, "optB88-vdW": -4.1}}, "note": "An added molecule's energy is a small difference between two layers, which magnifies their errors several times."}, "structure_of_one_layer": {"molecules_per_nm²": 5.46, "cell_Å": [[3.026, -3.026, 0.0], [3.026, 3.026, 0.0], [0.0, 0.0, 48.0]], "atoms_Å": ["W 3.03 -0.00 1.00 held", "N 1.51 -1.51 1.14 held", "W 0.00 0.00 1.29 held", "W 1.51 1.51 2.96 held", "N 3.03 0.00 3.10 held", "W 1.51 -1.51 3.25 held", "W 3.00 -3.03 5.15", "N 4.54 -1.53 5.07", "W 3.03 -0.05 5.35", "W 1.55 -1.45 7.05", "N -0.10 -0.01 7.29", "W 4.62 -1.68 7.16", "S 2.14 -0.13 9.14", "C 0.77 -0.21 10.38", "C 1.01 0.76 11.53", "C 0.02 0.55 12.68", "C 0.25 1.51 13.85", "C -0.67 1.25 15.05", "C -0.45 2.21 16.21", "C -1.36 1.94 17.41", "C -1.14 2.90 18.58", "C -2.05 2.63 19.78", "C -1.82 3.57 20.96", "C -2.73 3.31 22.15", "C -2.49 4.25 23.33", "C -3.41 3.98 24.53", "C -3.18 4.92 25.71", "C -4.10 4.65 26.90", "C -3.88 5.59 28.08", "C -4.80 5.31 29.26", "C -4.60 6.25 30.45", "H -0.19 -0.01 9.86", "H 0.76 -1.25 10.72", "H 0.95 1.80 11.16", "H 2.04 0.62 11.91", "H 0.10 -0.49 13.04", "H -1.01 0.67 12.31", "H 0.12 2.55 13.51", "H 1.30 1.43 14.19", "H -1.73 1.30 14.72", "H -0.52 0.21 15.40", "H 0.60 2.16 16.53", "H -0.62 3.25 15.86", "H -1.19 0.90 17.76", "H -2.42 1.98 17.10", "H -0.08 2.85 18.91", "H -1.30 3.94 18.23", "H -1.90 1.58 20.12", "H -3.11 2.70 19.46", "H -0.76 3.50 21.28", "H -1.96 4.62 20.62", "H -3.79 3.38 21.83", "H -2.59 2.26 22.49", "H -1.44 4.17 23.66", "H -2.62 5.29 23.00", "H -3.28 2.93 24.86", "H -4.47 4.06 24.20", "H -3.31 5.97 25.37", "H -2.12 4.84 26.04", "H -5.15 4.73 26.56", "H -3.96 3.60 27.23", "H -2.82 5.52 28.41", "H -4.02 6.64 27.75", "H -4.65 4.26 29.59", "H -5.85 5.37 28.92", "H -5.30 6.01 31.27", "H -4.77 7.30 30.16", "H -3.58 6.17 30.85"]}, "run_times": ["rev-vdW-DF2 relaxation of a molecule in VASP, with the learned potential PET-MAD-S choosing the steps, 2 runs (57 atoms): 484 to 577 s each on 32 vCPUs (AMD EPYC).", "single points of a molecule in VASP, in rev-vdW-DF2, optB88-vdW, BEEF-vdW (57 atoms): 556 s on 32 vCPUs (AMD EPYC).", "single points of a molecule in VASP, in r²SCAN+rVV10 (57 atoms): 564 s on 32 vCPUs (AMD EPYC).", "rev-vdW-DF2 relaxation of a molecule in VASP, with the learned potential PET-MAD-S choosing the steps (2 atoms): 160 s on 8 vCPUs (AMD EPYC).", "single points of a molecule in VASP, in rev-vdW-DF2, optB88-vdW, BEEF-vdW (2 atoms): 206 s on 8 vCPUs (AMD EPYC).", "single points of a molecule in VASP, in r²SCAN+rVV10 (2 atoms): 183 s on 8 vCPUs (AMD EPYC).", "search over packings with the learned potential PET-MAD-S and D3 (68 atoms): 219 s on 16 vCPUs (Intel Xeon).", "rev-vdW-DF2 relaxation in VASP, with the learned potential PET-MAD-S choosing the steps, 6 runs (68 to 148 atoms): 1,317 to 7,880 s each on 32 vCPUs (AMD EPYC).", "rev-vdW-DF2 relaxation in VASP, with the learned potential PET-MAD-S choosing the steps, 4 runs (12 to 36 atoms): 614 to 2,998 s each on 16 vCPUs (AMD EPYC).", "single points in VASP, in rev-vdW-DF2, optB88-vdW, BEEF-vdW, 2 runs (68 to 148 atoms): 1,386 to 6,382 s each on 32 vCPUs (AMD EPYC).", "single points in VASP, in r²SCAN+rVV10, 4 runs (12 to 148 atoms): 998 to 10,505 s each on 32 vCPUs (AMD EPYC).", "single points in VASP, in rev-vdW-DF2, with spin, 2 runs (68 to 148 atoms): 536 to 2,505 s each on 32 vCPUs (AMD EPYC).", "single points in VASP, in rev-vdW-DF2, optB88-vdW, BEEF-vdW, 2 runs (12 to 36 atoms): 1,595 to 5,775 s each on 16 vCPUs (AMD EPYC).", "search over packings with the learned potential PET-MAD-S and D3 (148 atoms): 593 s on 32 vCPUs (Intel Xeon)."]}